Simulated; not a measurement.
{"material": "P-4m2 Si₃Ge(112) [diamond structure (110)] on Amm2 BaTiO₃(010)", "family": "junctions of semiconductors and insulators", "design": {"substrate": "BaTiO3 Amm2", "film": "Si3Ge", "fit": 1}, "method": "One abrupt interface between two stoichiometric slabs in vacuum, at 0 K, with the film strained to the substrate. Indices are on the axes of each space group's standard setting. Each crystal was relaxed beforehand in r²SCAN+rVV10 in VASP. The learned potential PET-MAD ranked its faces and endings, and with D3 chose the arrangement, and but for magnetic metals and some other magnets set the film's thinning and inner displacements and each slab's far face, which DFT holds as they are. r²SCAN+rVV10 in our DFT code (PAW, 480 eV, dipole correction) relaxed up to 6 Å on each side of the interface, and the same atoms of each slab alone, for up to three pairs of endings. The values are those of the pair with the highest work of separation less the cost of its two cuts, which is the potential's less what the bare slabs gain in DFT. Band edges are those of the unstrained bulk crystals in HSE06, plus any spin–orbit shift from r²SCAN in VASP, lined up by the atoms' potentials in each slab's middle, and followed to the interface along any field there.", "check_against_measurements": {"summary": "The valence offsets were compared with published measurements on 103 pairs, whatever face was measured, and the conduction offsets on 40, many of them derived from measured gaps. They were 0.91 and 0.93 eV off (root mean square). Half of the valence offsets were within 0.38 eV, but 19 missed by over 1 eV, and the worst by 3.9 eV. Sorted afterwards, those with a face that is said to be made neutral by a partly filled plane, or with a warning of a field, did no better than predicting no change, and those with a gap of over 6 eV were about 1.2 eV off. The work and the dipole are unchecked. About a fifth of the library was added after this comparison: most of its magnets, ordered alloys and semimetals, every crystal of over 24 atoms, and those with Pr, Nd or a noble gas.", "properties": {"valence offset": {"bar": "missed, with a mean error in a change of 0.92 eV, against a bar of 0.35 and 1.76 for predicting no change", "least_change_taken_as_resolved": "0.95 eV"}, "conduction offset": {"bar": "missed, with a mean error in a change of 0.70 eV, against a bar of 0.35 and 1.42 for predicting no change", "least_change_taken_as_resolved": "0.95 eV"}}}, "warnings": ["Si₃Ge is a small ordered cell, which stands for a crystal whose mixed atoms are usually disordered. Its gap and band edges may differ from a random one's by a few tenths of an eV.", "Nothing tests how far the two crystals would react in time, or whether this interface could be grown. Other faces, endings or oxygen contents can give very different values."], "caution": "Some of these results are doubtful; see the notes after them.", "substrate": {"formula": "BaTiO3", "space_group": "Amm2", "lattice_lengths_A": [3.972, 5.668, 5.683], "face": "(010)", "cells_in_the_ending": 1, "outer_planes_before_relaxing": "O, BaTiO at 1.4 Å, O₂ at 2.8 Å (the cut goes through a plane of O₂, and leaves it partly filled, with O)", "on_the_relaxed_bare_face": "each element's outermost atom lies at a depth of 0.0 Å for O, 1.1 Å for Ba and 1.2 Å for Ti", "hse06_gap_eV": 3.52, "r2scan_rvv10_gap_without_spin_orbit_coupling_eV": 2.44, "spin_orbit_coupling_included": true, "bare_ionisation_energy_eV": 6.99, "bare_electron_affinity_eV": 3.47}, "film": {"formula": "Si3Ge", "space_group": "P-4m2", "lattice_lengths_A": [3.868, 3.868, 5.496], "face": "(112)", "cells_in_the_ending": 1, "outer_planes_before_relaxing": "Si₃Ge, Si₃Ge at 2.0 Å", "on_the_relaxed_bare_face": "each element's outermost atom lies at a depth of 0.0 Å for Ge and 0.2 Å for Si", "note": "The lattice lengths are the unstrained crystal's, and the bare levels the strained film's.", "hse06_gap_eV": 0.82, "r2scan_rvv10_gap_without_spin_orbit_coupling_eV": 0.47, "spin_orbit_coupling_included": true, "bare_ionisation_energy_eV": 5.42, "bare_electron_affinity_eV": 4.59}, "fit": "1 cell of Si₃Ge(112) on 2 of BaTiO₃(010), with [1-10] along [001], in 45.1 Å² and 122 atoms; the film is strained by +3.9% and +2.4% in the plane and −1.6% along its normal", "values": {"valence_offset_eV": 3.16, "conduction_offset_eV": 0.47, "work_of_separation_J_per_m2": 1.69, "shortest_distance_across_A": 1.7, "interface_dipole_eV": 1.59, "alignment": "staggered (type II), with the lower conduction edge in BaTiO₃ and the higher valence edge in Si₃Ge"}, "standard_errors": {"valence_offset_eV": 0.2, "conduction_offset_eV": 0.2, "interface_dipole_eV": 0.2}, "definitions": {"valence_offset_eV": "The film's valence edge less the substrate's.", "conduction_offset_eV": "The film's conduction edge less the substrate's.", "work_of_separation_J_per_m2": "The energy to part the interface into two relaxed slabs, with the film still strained.", "shortest_distance_across_A": "The shortest distance between an atom of the substrate and one of the film.", "interface_dipole_eV": "How far joining raises the film's levels against the substrate's, from where a common vacuum level puts them.", "standard_errors": "Rough allowances for tied endings, a field in a slab, charge in r²SCAN's bands or a semimetal's gap on the k-mesh. They aren't statistical, and leave out the method's own error."}, "search": ["the learned potential PET-MAD, with D3's dispersion, relaxed 32 placings, and has a work of separation of 1.86 J/m² for this one", "BaTiO₃ ends, before relaxing and in one cell of its face, in O, BaTiO at 1.4 Å, O₂ at 2.8 Å (the cut goes through a plane of O₂, and leaves it partly filled, with O)", "Si₃Ge ends, before relaxing and in one cell of its face, in Si₃Ge, Si₃Ge at 2.0 Å", "Si₃Ge's indices are on its ordered cell's axes, and its (112) is the (110) face of its parent diamond structure", "the far face of Si₃Ge, away from the interface, is capped with hydrogen, which the count of atoms includes"], "other_endings": [], "bonding": "shortest distance across 1.70 Å (Si–O, the film's atom first); contacts within 1.17 times their covalent radii and 0.7 Å of both atoms' shortest: Si–O 4.4 per nm² at 1.70 Å, Ge–Ba 2.2 per nm² at 3.32 Å, Si–Ba 2.2 per nm² at 3.39 Å", "structure": {"cell_A": [[0.0, 5.683, 0.0], [-7.943, 0.0, 0.0], [0.0, 0.0, 57.6]], "symbols": "O Ba Ti O O O Ba Ti O O O Ba Ti O O O Ba Ti O O O Ba Ti O O O Ba Ti O O O Ba Ti O O O Ba Ti O O O Ba Ti O O O Ba Ti O O O Ba Ti O O O Ba Ti O O O Ba Ti O O O Ba Ti O O Si Ge Si Si Si Ge Si Si Si Ge Si Si Si Ge Si Si Si Ge Si Si Si Ge Si Si Si Ge Si Si Si Ge Si Si Si Ge Si Si Si Ge Si Si Si Ge Si Si Si Ge Si Si H H H H", "substrate_atoms": 70, "positions_from_the_learned_potential_A": [[-1.99, 1.42, 7.18], [-3.97, 0.01, 8.24], [-1.98, 2.63, 8.42], [-3.98, 3.01, 8.33], [-1.99, 1.51, 9.84], [-1.99, 4.43, 9.72], [-3.97, 2.85, 11.22], [-1.98, 5.6, 11.16], [-3.97, 0.06, 11.17], [-1.99, 4.35, 12.58], [-1.99, 1.51, 12.63], [-3.97, 0.01, 14.02], [-1.99, 2.78, 14.02], [-3.97, 2.92, 14.02], [-1.99, 1.51, 15.42], [-1.99, 4.35, 15.46], [-3.97, 2.85, 16.86], [-1.99, 5.62, 16.86], [-3.97, 0.08, 16.86], [-1.99, 4.35, 18.25], [-1.99, 1.51, 18.3], [-3.97, 0.01, 19.69], [-1.99, 2.78, 19.69], [-3.97, 2.92, 19.69], [-1.98, 1.5, 21.12], [-1.98, 4.35, 21.21], [-3.99, 2.9, 22.47], [-2.04, 0.0, 22.53], [-3.93, 0.09, 22.58], [-1.94, 4.46, 24.07], [-1.97, 1.54, 23.96], [-3.98, 0.16, 25.54], [-2.06, 2.87, 25.19], [-3.92, 3.01, 25.25], [-1.97, 1.7, 26.75], [-5.96, 1.42, 7.18], [-7.94, 0.01, 8.24], [-5.95, 2.63, 8.42], [-0.0, 3.01, 8.33], [-5.96, 1.51, 9.84], [-5.96, 4.43, 9.72], [-7.94, 2.85, 11.22], [-5.95, 5.6, 11.16], [-0.0, 0.06, 11.17], [-5.96, 4.35, 12.58], [-5.96, 1.51, 12.63], [0.0, 0.01, 14.02], [-5.96, 2.78, 14.02], [0.0, 2.92, 14.02], [-5.96, 1.51, 15.42], [-5.96, 4.35, 15.46], [0.0, 2.85, 16.86], [-5.96, 5.62, 16.86], [0.0, 0.08, 16.86], [-5.96, 4.35, 18.25], [-5.96, 1.51, 18.3], [0.0, 0.01, 19.69], [-5.96, 2.78, 19.69], [0.0, 2.92, 19.69], [-5.95, 1.5, 21.12], [-5.95, 4.35, 21.21], [-0.02, 2.9, 22.47], [-6.01, 0.0, 22.52], [-7.9, 0.1, 22.58], [-5.93, 4.46, 24.07], [-5.93, 1.54, 23.96], [-0.01, 0.18, 25.51], [-6.03, 2.87, 25.18], [-7.89, 2.98, 25.24], [-5.9, 1.72, 26.75], [-4.01, 5.3, 49.14], [-1.98, 0.91, 49.13], [-5.99, 0.92, 49.11], [-7.94, 5.24, 49.11], [-6.0, 2.41, 47.29], [-3.98, 3.78, 47.29], [-0.02, 3.78, 47.26], [-1.98, 2.39, 47.26], [-0.05, 5.24, 45.39], [-5.97, 0.94, 45.38], [-2.01, 0.95, 45.37], [-3.97, 5.23, 45.35], [-2.04, 2.4, 43.48], [-0.02, 3.78, 43.48], [-4.0, 3.79, 43.46], [-5.96, 2.37, 43.46], [-4.02, 5.24, 41.58], [-2.0, 0.93, 41.57], [-5.98, 0.95, 41.56], [-7.93, 5.22, 41.55], [-5.99, 2.4, 39.67], [-3.97, 3.78, 39.66], [-0.01, 3.79, 39.65], [-1.97, 2.37, 39.64], [-0.03, 5.24, 37.76], [-5.95, 0.93, 37.76], [-1.99, 0.95, 37.74], [-3.94, 5.22, 37.74], [-2.0, 2.4, 35.86], [-7.92, 3.78, 35.85], [-3.97, 3.79, 35.84], [-5.92, 2.37, 35.83], [-3.98, 5.24, 33.95], [-1.96, 0.93, 33.94], [-5.94, 0.95, 33.93], [-7.9, 5.22, 33.92], [-5.96, 2.38, 32.02], [-3.95, 3.78, 32.04], [-7.92, 3.78, 32.04], [-1.94, 2.38, 31.99], [-0.0, 5.19, 30.15], [-5.95, 0.91, 30.1], [-1.94, 0.91, 30.11], [-3.92, 5.24, 30.12], [-1.95, 2.45, 28.27], [-7.92, 3.88, 28.17], [-3.92, 3.8, 28.29], [-5.93, 2.49, 28.25], [-4.01, 4.49, 50.41], [-1.96, 1.75, 50.42], [-6.02, 1.7, 50.39], [-7.93, 4.45, 50.38]], "relaxed_positions_A": [[-1.99, 1.42, 7.18], [-3.97, 0.01, 8.24], [-1.98, 2.63, 8.42], [-3.98, 3.01, 8.33], [-1.99, 1.51, 9.84], [-1.99, 4.43, 9.72], [-3.97, 2.85, 11.22], [-1.98, 5.6, 11.16], [-3.97, 0.06, 11.17], [-1.99, 4.35, 12.58], [-1.99, 1.51, 12.63], [-3.97, 0.01, 14.02], [-1.99, 2.78, 14.02], [-3.97, 2.92, 14.02], [-1.99, 1.51, 15.42], [-1.99, 4.35, 15.46], [-3.97, 2.85, 16.86], [-1.99, 5.62, 16.86], [-3.97, 0.08, 16.86], [-1.99, 4.35, 18.25], [-1.99, 1.51, 18.3], [-3.97, 0.01, 19.69], [-1.99, 2.78, 19.69], [-3.97, 2.92, 19.69], [-1.98, 1.48, 21.12], [-1.98, 4.34, 21.19], [-3.99, 2.89, 22.48], [-2.03, -0.0, 22.51], [-3.94, 0.07, 22.57], [-1.95, 4.45, 24.09], [-1.97, 1.53, 23.95], [-3.99, 0.14, 25.54], [-2.07, 2.85, 25.18], [-3.92, 2.97, 25.22], [-1.95, 1.7, 26.75], [-5.96, 1.42, 7.18], [-7.94, 0.01, 8.24], [-5.95, 2.63, 8.42], [-0.0, 3.01, 8.33], [-5.96, 1.51, 9.84], [-5.96, 4.43, 9.72], [-7.94, 2.85, 11.22], [-5.95, 5.6, 11.16], [-0.0, 0.06, 11.17], [-5.96, 4.35, 12.58], [-5.96, 1.51, 12.63], [0.0, 0.01, 14.02], [-5.96, 2.78, 14.02], [0.0, 2.92, 14.02], [-5.96, 1.51, 15.42], [-5.96, 4.35, 15.46], [0.0, 2.85, 16.86], [-5.96, 5.62, 16.86], [0.0, 0.08, 16.86], [-5.96, 4.35, 18.25], [-5.96, 1.51, 18.3], [0.0, 0.01, 19.69], [-5.96, 2.78, 19.69], [0.0, 2.92, 19.69], [-5.95, 1.48, 21.12], [-5.95, 4.34, 21.19], [-0.02, 2.89, 22.47], [-6.0, 0.0, 22.51], [-7.91, 0.08, 22.57], [-5.93, 4.45, 24.08], [-5.93, 1.53, 23.95], [-0.01, 0.15, 25.5], [-6.04, 2.85, 25.17], [-7.89, 2.95, 25.2], [-5.91, 1.72, 26.75], [-3.98, 5.34, 49.15], [-1.96, 0.96, 49.14], [-5.96, 0.97, 49.12], [-7.91, 5.29, 49.12], [-5.97, 2.46, 47.3], [-3.95, 3.83, 47.29], [0.01, 3.83, 47.27], [-1.95, 2.44, 47.26], [-0.02, 5.29, 45.4], [-5.94, 0.98, 45.39], [-1.98, 1.0, 45.37], [-3.94, 5.27, 45.36], [-2.01, 2.45, 43.49], [0.01, 3.82, 43.48], [-3.98, 3.84, 43.47], [-5.93, 2.42, 43.46], [-3.99, 5.29, 41.58], [-1.97, 0.98, 41.58], [-5.95, 1.0, 41.56], [-7.9, 5.26, 41.55], [-5.97, 2.45, 39.68], [-3.94, 3.82, 39.67], [0.01, 3.84, 39.66], [-1.94, 2.42, 39.65], [0.0, 5.29, 37.77], [-5.92, 0.98, 37.76], [-1.96, 1.0, 37.75], [-3.91, 5.26, 37.74], [-1.98, 2.45, 35.86], [-7.9, 3.82, 35.86], [-3.94, 3.84, 35.84], [-5.89, 2.42, 35.83], [-3.95, 5.29, 33.96], [-1.93, 0.98, 33.95], [-5.92, 1.0, 33.94], [-7.87, 5.26, 33.93], [-5.94, 2.43, 32.02], [-3.93, 3.82, 32.05], [-7.9, 3.82, 32.04], [-1.92, 2.43, 31.99], [0.02, 5.24, 30.14], [-5.92, 0.95, 30.1], [-1.93, 0.95, 30.12], [-3.9, 5.26, 30.11], [-1.93, 2.47, 28.27], [-7.91, 3.89, 28.19], [-3.9, 3.83, 28.27], [-5.9, 2.53, 28.25], [-3.98, 4.54, 50.41], [-1.93, 1.79, 50.43], [-5.99, 1.75, 50.4], [-7.9, 4.49, 50.39]], "largest_force_eV_per_A": 0.02}, "notes_on_the_results": {"warnings": ["The slab of BaTiO₃ carries a field, by which its levels are put 0.18 eV lower at the interface than in its middle. The values are less sure for that.", "BaTiO₃'s bare levels, and so the dipole, are those of its partly filled plane, and may be far from a real surface's. So may the line-up, where the crystals hardly bond.", "In r²SCAN's narrower gaps the two crystals' bands overlap, so charge that passes between them may make the offsets too small."]}, "run_times": ["structure search with the learned potential PET-MAD and D3 (122 atoms): 245 s on 16 vCPUs (Intel Xeon).", "r²SCAN+rVV10 potentials and edges of a bulk crystal in our DFT code, 2 runs (4 to 5 atoms): 4 to 17 s each on 16 vCPUs (AMD EPYC, Intel Xeon).", "HSE06 band edges of a bulk crystal in our DFT code, 2 runs (4 to 5 atoms): 7 to 19 s each on 16 vCPUs (AMD EPYC, Intel Xeon).", "r²SCAN+rVV10 relaxation of a slab in our DFT code, 3 runs (52 to 122 atoms): 50 to 242 s each on 16 vCPUs (AMD EPYC).", "r²SCAN+rVV10 single point of a slab in our DFT code, 3 runs (52 to 122 atoms): 32 to 202 s each on 16 vCPUs (AMD EPYC)."]}